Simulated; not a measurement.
{"reaction": "Mo(acac)3 + CH3OH → Mo(CH3O)(acac)2 + Hacac", "what": "Protolysis in the gas: the CH3O of CH3OH takes the place of acac on Mo, and that leaves with its H.", "abbreviations": {"Hacac": "acetylacetone (enol), C5H8O2", "acac": "acetylacetonate, C5H7O2"}, "about": "One reaction of two uncharged molecules in the gas. The first is a precursor for atomic layer or chemical vapour deposition, a fragment of one or the product of its earlier exchanges, and the other a co-reactant, etchant, by-product or radical that it may meet. Such reactions run where doses overlap, and are only analogues of those on a surface. The reaction was listed by rule, so the same pair may react faster in another way, and its molecules may never have been made. Each is taken as a monomer, though some, such as BH3 and many of Al's, dimerise. Formulas show which atoms are joined, and no multiple bonds.", "method": {"program": "PySCF 2.15.1, in Gaussian basis sets with density fitting. Elements beyond Kr have scalar-relativistic core potentials, and lighter ones no relativity.", "search": "The learned potential OrbMol-v2 searched each molecule's shapes, conformers and spins. It sought the path from random guesses with the bonds half made, and by drawing the free molecules together, and followed each saddle down on both sides. Isomers of one complex are taken to interconvert freely.", "structures": "The lowest few forms of each molecule and the lowest path's saddles were relaxed in ωB97X-D3(BJ), in def2-TZVP with def2-SVP on C and H. So were that path's intermediates, and the reactants' complex and the deepest one where the potential binds them by over 34 kJ/mol, in one whole spin. That functional also gave the harmonic vibrations (by finite differences), the dipoles, the Mayer bond orders and the Hirshfeld charges, whose free atoms are spherical, spin-restricted Hartree–Fock ones.", "energies": "Single points on those structures in def2-TZVPD, with no counterpoise correction. ωB97M-V is the main method, and each molecule has the spin that is lowest in it. Open shells are unrestricted, and so is a singlet saddle, pair's complex or molecule with a partly filled d shell, where ωB97X-D3(BJ) finds that lower. Those states were tested for stability only in that functional, from which the others start. The d⁰ molecules of Cr, Ru and Os were tested too, unless a doubt says otherwise, but are taken as open shells only where all four functionals prefer that by 8 kJ/mol or more, since exact exchange favours it. Other singlet molecules are restricted and untested. r²SCAN has no exact exchange, and usually puts barriers too low. Spin–orbit coupling is left out, but for the levels of free O, OH and halogen atoms, which are from separate first-order PBE0 runs in our DFT code.", "thermal_terms": "Ideal gases at 1 bar, of rigid rotors with unscaled harmonic vibrations, each in one conformer. The entropy of modes under about 100 cm⁻¹ is damped by Grimme's formula. All the methods share these terms.", "rates": "Transition-state theory from the free reactants over each saddle, with Eckart's tunnelling. That is in series with their meeting, as hard spheres 5 Å across, and with the products' parting, by detailed balance with such a meeting (or for a single product, with its falling apart at kT/h). They're forward rates, in the limit of high pressure, with any complex in a steady state. An error of 10 kJ/mol changes one eightfold at 300 °C. The shared entropies' error can be tenfold too, and isn't in the spread."}, "known_errors": ["Against measurements on small molecules, ωB97M-V missed three of our five marks. Its reaction enthalpies are off by 7 kJ/mol on average (8%) in 27 cases with no transition metal, which passed, and by 20 (24%) in 14 with one, which missed. Its 16 rates of abstraction are off threefold on average, which passed. Its 12 other rates are off twentyfold, and their changes between like cases by 106%, which missed. The worst are its only two of transition metals: Ti(NMe2)4 with NH3 is ten million times too slow, for no known reason, and Fe(CO)4 with H2, which changes spin, 20,000 times too fast. Its 20 activation energies are off by 7 kJ/mol (42%), which missed. In that order CCSD(T), which lacks that Ti case, is off by 6%, 16%, elevenfold, eightfold and 21%. Four more cases have no calculated rate. Nearly all the rates are of silanes and germanes, and none is of Mo, W, Ru, Rh or Ir, nor of an exchange between centres, a silylation, an addition to an oxo or a transfer of O.", "In 47 random cases with a rate, most of them small, a separate search from other random starts gave one over ten times higher in 1 (2%), by 300,000 times, and over ten times lower in 2.", "DFT refines only the potential's lowest saddle for a stage, unless that fails. "], "molecules": {"Mo(acac)3": {"spin": "quartet", "reacting_bonds": ["Mo–O 2.08 Å, order 0.48; summed over that group's 2 donor atoms, 0.97"], "charges_e": ["Mo +0.62"], "dipole_D": 0.01, "symmetry_number": 6}, "CH3OH": {"spin": "singlet", "reacting_bonds": ["H–O 0.96 Å, order 0.98"], "dipole_D": 1.78, "symmetry_number": 1}, "Mo(CH3O)(acac)2": {"spin": "quartet", "reacting_bonds": ["Mo–O 1.91 Å, order 0.92"], "charges_e": ["Mo +0.64"], "dipole_D": 3.96, "symmetry_number": 1}, "Hacac": {"spin": "singlet", "reacting_bonds": ["H–O 1.01 Å, order 0.86"], "dipole_D": 3.23, "symmetry_number": 1}}, "reaction_enthalpy_at_298_K_kJ_mol": {"ωB97M-V": 133.6, "PW6B95-D3(BJ)": 126.1, "PBE0-D3(BJ)": 122.8, "r²SCAN-D4": 127.7, "range": "10.8 kJ/mol, 8% of their mean size", "signs": "agree"}, "of_which_zero_point_kJ_mol": 1.1, "reaction_entropy_at_298_K_J_mol_K": 42.7, "ωB97M-V_reaction_free_energy_at_1_bar_kJ_mol": {"100 °C": 117.4, "200 °C": 112.7, "300 °C": 108.1, "400 °C": 103.5}, "paths": [{"whole_spin": "quartet", "tries": 232, "path": "The lowest found. A lower one may exist.", "stages": [{"saddle_between": "the reactants' complex and the products' complex, by descents on the potential, whose saddle is like this one", "imaginary_mode_cm-1": "209i", "enthalpy_over_the_free_reactants_at_298_K_kJ_mol": {"ωB97M-V": 62.9, "PW6B95-D3(BJ)": 62.5, "PBE0-D3(BJ)": 54.1, "r²SCAN-D4": 55.5, "range": "8.8 kJ/mol, 15% of their mean size", "signs": "agree"}, "of_which_zero_point_kJ_mol": -3.0, "entropy_at_298_K_J_mol_K": -155.5, "parting": ["Mo–O 2.24 Å, order 0.16", "H–O 2.92 Å, order 0.00"], "forming": ["Mo–O 1.97 Å, order 0.85", "H–O 1.10 Å, order 0.62"], "other_bonds_between_the_two": ["O–H 1.34 Å, order 0.37"], "charge_on_the_first_reactants_atoms_e": 0.2, "spin_on_them": 2.83, "structure_Å": "Mo 0.00 0.00 0.00; C 3.75 -2.12 0.87; H 3.96 -2.38 -0.18; H 4.04 -2.95 1.52; H 4.36 -1.23 1.12; C 2.29 -1.75 0.99; O 1.92 -0.78 0.26; C 1.47 -2.49 1.86; H 1.93 -3.31 2.41; C 0.10 -2.25 2.10; C -0.64 -3.13 3.09; H 0.01 -3.88 3.56; H -1.09 -2.50 3.87; H -1.46 -3.64 2.57; O -0.60 -1.34 1.56; C -1.41 -2.45 -3.29; H -2.30 -2.43 -3.94; H -0.51 -2.29 -3.91; H -1.31 -3.44 -2.83; C -1.45 -1.40 -2.21; O -0.45 -1.42 -1.42; C -2.53 -0.51 -2.15; H -3.31 -0.62 -2.91; C -2.74 0.47 -1.17; C -4.00 1.31 -1.21; H -3.71 2.37 -1.33; H -4.68 1.02 -2.02; H -4.52 1.22 -0.24; O -1.95 0.74 -0.20; C 2.12 5.20 2.91; H 1.73 5.48 3.90; H 1.83 5.98 2.18; H 3.22 5.16 2.93; C 1.58 3.89 2.43; O 2.20 3.27 1.52; C 0.35 3.36 2.97; H -0.18 3.89 3.75; C -0.14 2.18 2.46; C -1.42 1.54 2.88; H -1.23 0.49 3.17; H -1.88 2.08 3.72; H -2.10 1.51 2.02; O 0.54 1.56 1.51; C 1.54 1.05 -2.33; H 1.20 0.26 -3.04; H 1.75 1.96 -2.92; H 2.50 0.70 -1.90; O 0.59 1.32 -1.35; H 1.41 2.22 1.30"}], "lowest_complexes_found": [{"what": "the reactants' complex", "enthalpy_over_the_free_reactants_at_298_K_kJ_mol": {"ωB97M-V": -35.8, "PW6B95-D3(BJ)": -32.3, "PBE0-D3(BJ)": -34.5, "r²SCAN-D4": -34.9, "range": "3.5 kJ/mol, 10% of their mean size", "signs": "agree"}, "entropy_at_298_K_J_mol_K": -143.8, "parting": ["Mo–O 2.08 Å, order 0.47; summed over that group's 2 donor atoms, 0.89", "H–O 0.97 Å, order 0.94"], "forming": ["Mo–O 4.11 Å, order 0.00", "H–O 1.93 Å, order 0.03"], "charge_on_the_first_reactants_atoms_e": 0.08, "spin_on_them": 2.99}]}], "rates": {"°C": [100, 200, 300, 400], "log10_rate_constant_cm3_per_molecule_and_s": {"ωB97M-V": [-26.0, -22.1, -20.3, -19.3], "PW6B95-D3(BJ)": [-25.0, -21.6, -20.2, -19.2], "PBE0-D3(BJ)": [-24.5, -21.0, -19.4, -18.6], "r²SCAN-D4": [-25.2, -21.4, -19.6, -18.7], "range": [1.5, 1.1, 0.9, 0.7]}, "ωB97M-V_log10_chance_per_collision": [-16.6, -12.8, -11.0, -10.0], "ωB97M-V_limited_at_300_°C_by": "a saddle", "ωB97M-V_tunnelling_factor_at_the_highest_saddle": [1.0, 1.0, 1.0, 1.0]}, "run_times": ["search over shapes, conformers and spins, with the learned potential OrbMol-v2, 2 runs (34 to 43 atoms): 187 to 207 s each on 16 vCPUs (AMD EPYC, Intel Xeon).", "ωB97X-D3(BJ) relaxations and vibrations, and single points in four functionals, in PySCF, 2 runs (34 to 43 atoms): 11,218 to 56,734 s each on 32 vCPUs (AMD EPYC).", "search over shapes, conformers and spins, with the learned potential OrbMol-v2, 2 runs (6 to 15 atoms): 12 to 67 s each on 4 vCPUs (AMD EPYC).", "ωB97X-D3(BJ) relaxations and vibrations, and single points in four functionals, in PySCF (6 atoms): 31 s on 4 vCPUs (AMD EPYC).", "ωB97X-D3(BJ) relaxations and vibrations, and single points in four functionals, in PySCF (15 atoms): 399 s on 8 vCPUs (AMD EPYC).", "search for a reaction's path, with the learned potential OrbMol-v2 (49 atoms): 5,854 s on 16 vCPUs (AMD EPYC).", "a saddle search in PySCF, with no result as it passed its time limit: 60,004 s on 32 vCPUs (Intel Xeon).", "ωB97X-D3(BJ) saddle search and vibrations, and single points in four functionals, in PySCF (49 atoms): 22,600 s on 60 vCPUs (Intel Xeon).", "ωB97X-D3(BJ) relaxation of a complex, its vibrations, and single points in four functionals, in PySCF (49 atoms): 38,310 s on 32 vCPUs (AMD EPYC).", "search for a reaction's path, with the learned potential OrbMol-v2 (49 atoms): 2,081 s on 32 vCPUs (Intel Xeon)."]}